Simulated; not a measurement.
{"title": "Ordered monolayers of R–NH₂ (R = dodecyl) on bare Cu₂O(111)", "method": "Plane-wave PAW DFT in VASP 6.6.1, at 0 K with no vibrations. rev-vdW-DF2 relaxed the structures, and r²SCAN+rVV10, optB88-vdW and BEEF-vdW are single points on those. The three vdW-DFs use VASP's recommended PAW datasets at 500 eV, and r²SCAN+rVV10 harder ones at 600 eV. The single points have real-space projectors, a dipole correction and on a metal a finer mesh of k-points than the relaxations. Smearing is Gaussian, of 0.15 eV on a metal and otherwise 0.03, and energies are extrapolated to none. At each density, rigid molecules with extended chains were packed from random starts, the learned potential PET-MAD-S with D3 relaxed and varied the best of those, and DFT relaxed the lowest few. The free molecule is the lowest of up to four conformers, with its chain extended. A second search on the potential began from the lowest arrangements of the heads and their protons that it had found with ethyl tails.", "known_errors": "This kind of calculation missed our marks against measured monolayers, each of which was compared at its measured density, or else at the one with the lowest energy per molecule. For 33 layers the change of work function was off by 0.5 to 0.6 eV (69 to 87%, by the functional), mostly too negative, which is about as poor as guessing one value. Only 8 of those were measured from a clean face, and there rev-vdW-DF2 was off by 0.4 eV (56%). The tilts of 22 were off by 23° (109%), mostly too large. The thicknesses of 13 were off by 18%, and the densities of 18 by 19%, both mostly too small. The energies are unchecked. A second, harder search of 55 random layers found a packing over 0.1 eV lower for 3 of them, by up to 0.3 eV (16%). It moved their changes of work function, which depend strongly on the packing, by about 0.14 eV (12%) on average, and by up to 1.6 eV. Finer k-points moved 16 layers' energies by at most 0.02 eV (0.3% on average). The layer is a perfect crystal with at most three molecules in its cell, on a flat face. So small a cell can space the heads unevenly, which overstates a layer's crowding. A real layer has disordered chains, domains and pinholes, and may rebuild the face, as thiolates do on Cu, Ag and Au by binding adatoms. The search started from the stated form of the head, with acidic protons free to move, so another form may be lower. No barrier to forming the layer, or to its falling apart, was calculated. The energies leave out the entropy that a gas loses on binding, and any solvent, so they don't by themselves say which density forms. ", "face": {"name": "bare Cu₂O(111)", "made": "The slab was cut from the bulk crystal, with 4 trilayers, of which the lowest 2 are held. Its back is bare and relaxed. It keeps the lattice constants of r²SCAN+rVV10, and was relaxed again in each layer's own cell.", "reference": "In some cells the clean face takes another form, which in rev-vdW-DF2 lowers its energy by 0.13 eV per nm², and changes its work function by -0.13 eV. The energies and changes of work function all count from that form, whose gain per area and vacuum level are from runs in one such cell.", "caveat": "This is the stoichiometric face, whose singly bonded Cu have sunk sideways, 1.6 Å from their sites, and move easily. A face without them may be more stable, and wasn't tried."}, "molecule": {"formula": "C₁₂H₂₇N", "smiles": "NCCCCCCCCCCCC", "R": "dodecyl"}, "equation": "R–NH₂ → RNH₂*", "notation": "* marks what is on the face, and a negative energy is downhill from the clean face and the gas. A tilt is from the face's normal, and the thickness runs from the clean face's highest atom to each molecule's highest, both other than H, and is averaged over the cell's molecules. The change of work function is that of the vacuum level over the face, against that under the slab. It leaves out band bending.", "layers": [{"molecules_per_nm²": 4.84, "area_per_molecule_Å²": 20.7, "molecules_in_the_cell": 3, "k_points": "2×3", "energy_of_the_equation_per_molecule_eV": {"rev-vdW-DF2": -2.19, "r²SCAN+rVV10": -2.31, "optB88-vdW": -2.64, "BEEF-vdW": -1.74}, "energy_per_area_in_rev-vdW-DF2_eV_per_nm²": -10.6, "change_of_work_function_eV": {"rev-vdW-DF2": -2.33, "r²SCAN+rVV10": -2.36, "optB88-vdW": -2.35, "BEEF-vdW": -2.27}, "tilt_of_each_tail_degrees": [33, 33, 32], "thickness_Å": 14.5, "gauche_bonds_within_the_cell's_tails": 0, "each_molecule's_bonds_to_the_face_Å": ["none", "N–Cu 1.93", "N–Cu 1.94"], "packings_relaxed_with_the_potential": 239, "DFT's_other_packings_above_it_eV_per_molecule": [0.03, 0.12], "notes_on_the_results": {"doubts": ["Not every molecule has a bond to the face, going by distances.", "One of the face's Cu has moved by 1.2 Å under the layer, and the values include that change of the face."]}}, {"molecules_per_nm²": 3.23, "area_per_molecule_Å²": 31.0, "molecules_in_the_cell": 1, "k_points": "3×3", "energy_of_the_equation_per_molecule_eV": {"rev-vdW-DF2": -2.5, "r²SCAN+rVV10": -2.59, "optB88-vdW": -2.94, "BEEF-vdW": -2.15}, "energy_per_area_in_rev-vdW-DF2_eV_per_nm²": -8.1, "change_of_work_function_eV": {"rev-vdW-DF2": -2.33, "r²SCAN+rVV10": -2.37, "optB88-vdW": -2.35, "BEEF-vdW": -2.29}, "tilt_of_each_tail_degrees": [53], "thickness_Å": 10.4, "gauche_bonds_within_the_cell's_tails": 0, "each_molecule's_bonds_to_the_face_Å": ["N–Cu 1.94"], "packings_relaxed_with_the_potential": 235, "DFT's_other_packings_above_it_eV_per_molecule": [0.0, 0.09], "notes_on_the_results": {"doubts": ["One of the face's Cu has moved by 1.4 Å under the layer, and the values include that change of the face."]}}], "between_the_densities": {"molecules_per_nm²_with_the_lowest_energy_per_molecule": {"rev-vdW-DF2": 3.23, "r²SCAN+rVV10": 3.23, "optB88-vdW": 3.23, "BEEF-vdW": 3.23}, "one_density_is_within_0.05_eV_of_the_lowest_in_every_method": true, "energy_of_each_added_molecule_eV": {"from 3.23 to 4.84 per nm²": {"rev-vdW-DF2": -1.6, "r²SCAN+rVV10": -1.7, "optB88-vdW": -2.0, "BEEF-vdW": -0.9}}, "note": "An added molecule's energy is a small difference between two layers, which magnifies their errors several times."}, "structure_of_one_layer": {"molecules_per_nm²": 3.23, "cell_Å": [[2.991, -5.181, 0.0], [2.991, 5.181, 0.0], [0.0, 0.0, 48.0]], "atoms_Å": ["O 3.50 1.74 1.00 held", "Cu 0.98 -0.50 2.22 held", "Cu 2.12 2.66 1.72 held", "Cu 1.95 -2.58 1.63 held", "Cu 3.38 0.08 1.69 held", "O 3.50 -1.71 2.11 held", "O 2.84 -4.79 3.47 held", "Cu 3.04 -1.50 3.91 held", "Cu 4.33 1.22 4.16 held", "Cu 1.33 1.23 4.21 held", "Cu 2.77 3.87 4.25 held", "O 2.84 2.11 4.84 held", "O 2.75 -1.35 5.77", "Cu 2.78 2.07 6.68", "Cu 1.27 -0.49 6.51", "Cu 4.25 -0.50 6.52", "Cu 2.76 -3.06 6.53", "O 5.75 0.38 7.22", "O 2.70 2.04 8.53", "Cu 2.69 5.46 9.07", "Cu 4.09 -2.27 8.96", "Cu 4.27 2.93 9.02", "Cu 2.66 0.23 8.98", "O 2.71 -1.40 9.82", "N -0.58 -0.04 10.96", "C -0.43 1.08 11.94", "C 1.02 1.32 12.29", "C 1.17 2.44 13.32", "C 2.61 2.64 13.81", "C 2.73 3.72 14.89", "C 4.16 3.93 15.39", "C 4.27 5.03 16.44", "C 5.69 5.24 16.97", "C 5.78 6.33 18.04", "C 7.19 6.56 18.57", "C 7.27 7.70 19.59", "C 8.69 7.92 20.14", "H 0.03 -0.82 11.23", "H -1.55 -0.41 10.97", "H -0.86 1.99 11.48", "H -1.01 0.84 12.86", "H 1.47 0.38 12.69", "H 1.59 1.56 11.37", "H 0.79 3.38 12.89", "H 0.53 2.22 14.20", "H 2.99 1.68 14.21", "H 3.26 2.89 12.95", "H 2.08 3.46 15.74", "H 2.34 4.68 14.49", "H 4.83 4.16 14.54", "H 4.54 2.98 15.82", "H 3.90 5.99 16.00", "H 3.59 4.81 17.28", "H 6.37 5.49 16.13", "H 6.07 4.29 17.39", "H 5.39 7.28 17.61", "H 5.11 6.08 18.88", "H 7.88 6.78 17.73", "H 7.57 5.63 19.04", "H 6.91 8.64 19.12", "H 6.58 7.49 20.43", "H 9.40 8.14 19.33", "H 8.72 8.76 20.85", "H 9.05 7.02 20.66"]}, "run_times": ["rev-vdW-DF2 relaxation of a molecule in VASP, with the learned potential PET-MAD-S choosing the steps, 2 runs (40 atoms): 335 to 375 s each on 32 vCPUs (AMD EPYC).", "single points of a molecule in VASP, in rev-vdW-DF2, optB88-vdW, BEEF-vdW (40 atoms): 439 s on 32 vCPUs (AMD EPYC).", "single points of a molecule in VASP, in r²SCAN+rVV10 (40 atoms): 391 s on 32 vCPUs (AMD EPYC).", "search over packings with the learned potential PET-MAD-S and D3, 7 runs (78 to 168 atoms): 370 to 1,381 s each on 32 vCPUs (AMD EPYC, Intel Xeon).", "rev-vdW-DF2 relaxation in VASP, with the learned potential PET-MAD-S choosing the steps, 7 runs (64 to 168 atoms): 1,573 to 33,366 s each on 32 vCPUs (AMD EPYC, Intel Xeon).", "rev-vdW-DF2 relaxation in VASP, with the learned potential PET-MAD-S choosing the steps, 4 runs (24 to 48 atoms): 1,365 to 5,487 s each on 16 vCPUs (AMD EPYC).", "single points in VASP, in rev-vdW-DF2, optB88-vdW, BEEF-vdW, 2 runs (64 to 168 atoms): 772 to 2,191 s each on 32 vCPUs (AMD EPYC).", "single points in VASP, in r²SCAN+rVV10, 4 runs (24 to 168 atoms): 212 to 1,678 s each on 32 vCPUs (AMD EPYC, Intel Xeon).", "single points in VASP, in rev-vdW-DF2, with spin, 2 runs (64 to 168 atoms): 661 to 1,764 s each on 32 vCPUs (AMD EPYC).", "single points in VASP, in rev-vdW-DF2, optB88-vdW, BEEF-vdW, 2 runs (24 to 48 atoms): 1,366 to 2,287 s each on 16 vCPUs (AMD EPYC).", "search over packings with the learned potential PET-MAD-S and D3, 7 runs (34 to 64 atoms): 122 to 357 s each on 16 vCPUs (AMD EPYC, Intel Xeon)."]}